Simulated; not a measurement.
{"property": "local vibrational modes of a defect", "host": "monoclinic ZrO₂", "formula": "ZrO2", "defect": "C on a site of O paired with Y on a site of Zr", "symbol": "C_O–Y_Zr", "charge": "+2", "space_group_of_the_host": "P2_1/c", "series": ["Local modes of C on a site of O paired with another defect, in monoclinic ZrO₂", "Local modes of C_O–Y_Zr in monoclinic ZrO₂, by charge", "Local modes of C_O–Y_Zr(+2) across hosts"], "method": "Every value is calculated by DFT, and not measured, in the plane-wave PAW program VASP 6.6.1, and is in the meta-GGA r²SCAN unless it's under another method's name. The cell has 72 sites, on the lattice of r²SCAN in our DFT code, with one mean-value k-point, a cutoff of 500 eV and the PAW files C_GW_new, O_GW_new, Y_sv and Zr_sv_GW. Its charge has a uniform background, and its forces no correction for that. Each run began with a rough one in PBEsol, from neutral atoms, whose mismatch in charge can set off a BRMIX warning there. The form and spin that it starts from were the lowest at this charge in HSE06, in a search of many sites, shapes and spins in our DFT code, on an earlier build, in which this charge is stable for some Fermi levels. That leaves out states whose carrier spreads into the host's bands. Such a search misses a lower form in about 4% of cases. r²SCAN relaxed that start, and moved the light atom (C#1) by ±0.02 Å along three axes. The other force constants began as the perfect supercell's in r²SCAN, with guessed springs for new bonds. Those that a local mode needs were then calculated, by further moves along it, until at least 95% of it lay along calculated moves. That analysis is by our own code. To compare methods, the screened hybrid HSE06 and the GGAs PBEsol and RPBE were each set to relax the defect in that cell, and to move it there along the highest of those modes, up to three (only the highest of a degenerate set), allowing for a small change in their shape. All keep that one lattice. Each method's own would change its values. There is no dispersion term, spin–orbit coupling, temperature or zero-point expansion of the lattice.", "lab_check": "For modes of heavier atoms, r²SCAN passed a check against 45 measured lines in semiconductors, with none in an oxide. It found no mode for one. Its harmonic values of the rest were 2.0% off on average and 9% at worst, and its changes between defects in one host were 8% off, with the right sign in 269 of the 270 that were over 3%. HSE06 was about 2% off, and PBEsol and RPBE 3 to 4% too low. Over both H and heavier atoms, 45 isotope shifts were 4.6% off. Most of the measured lines were read in abstracts, reviews and tables, and no mode in a gap of the host's bands was among them.", "known_error": "In 95 defects in oxides, nitrides and other crystals with wide gaps, a cell of about twice this size changed local modes by 0.5% on average and 2.6% at most, but for one that relaxed otherwise. A 2×2×2 k-mesh changed those of about 120 defects by 0.2% on average and 3% at most. Harder PAW files at 950 eV changed 115 defects' modes by 0.5% on average and 7% at most. Moving every atom changed three defects' by at most 0.2%. A mode near a band's edge can count as local in one cell and not in another, and one can be missed if it's weakly localised, above all in a gap, or if it lies mostly on a displaced neighbour. Under 1,000 cm⁻¹ HSE06's values, which come from its forces, are now and then rough. ", "definitions": "A local mode here lies outside the perfect crystal's phonon bands (over 1% above their top, or in a gap and 2.5% clear of them), and has at least 30% of its kinetic energy on the light atoms and their neighbours. The defect's other atoms may have modes of their own, which are given apart, and only where they were calculated and lie over 2% above the bands. The point group is that of the atoms within about 3 Å of the defect, to 0.05 Å. Modes that it makes degenerate are given as one, at their mean, since the cell's shape and its k-points can split them, and can lower the point group too. Wavenumbers are harmonic unless they're called anharmonic, and are for each element's commonest isotope. Whether a mode shows in infrared absorption or Raman scattering isn't calculated. A light atom's force constants and own wavenumbers are with every other atom held, along its three principal axes, and aren't lines of a spectrum. Its quartiles are those of the wavenumbers among which its kinetic energy along that axis is shared once all atoms move. Inside the host's bands these are rough, since they rest mostly on the perfect crystal's force constants, and are no sharp lines. A small v is a vacancy.", "structure_in_r²SCAN": {"shape": "One O lies between the sites, with 1 C at 1.37 Å, 1 Zr at 2.15 Å, 1 Y at 2.32 Å and 3 O at 2.34 to 2.69 Å. One Y lies on a 7-fold site of Zr, with 6 O at 2.15 to 2.32 Å and 1 C at 2.68 Å. One C lies between the sites, with 2 O at 1.37 to 1.41 Å, 2 Zr at 2.31 to 2.56 Å and 1 Y at 2.68 Å. A 3-fold site of O is empty, 2.06 Å from the O, 2.22 Å from the Y and 1.09 Å from the C. A 3-fold site of O is empty, 1.01 Å from the O, 2.19 Å from the Y and 2.32 Å from the C. The two empty sites are 2.80 Å apart.", "point_group": "C1", "atoms_Å": {"C#1": "0.000 0.000 0.000", "O#2": "0.022 0.203 1.352", "O#3": "-0.226 1.169 -0.761", "Zr#4": "1.964 0.601 -1.052", "Zr#5": "-1.401 -2.056 -0.588", "Y#6": "1.299 -1.714 1.599"}, "largest_force_left_eV/Å": 0.005}, "electrons_in_r²SCAN": {"net_spin_μB": 1, "moments_in_the_atoms'_spheres_μB": {"C#1": 0.32, "O#2": 0.1, "O#3": 0.06, "Zr#4": 0.1, "Zr#5": 0.05}, "least_gap_within_one_spin_at_the_k_point_eV": 2.37, "energies_of_other_net_spins_above_it_unrelaxed_eV": {"3 μB": 4.12}}, "top_of_the_host's_phonon_bands_in_r²SCAN": "806 cm⁻¹, from the force constants of a perfect cell of 144 sites. Those lack the long-range field of the longest longitudinal optical waves, which may lie higher, or in a gap. Without that field a gap among the optical bands can also close, and a mode in it then isn't listed.", "local_modes": [{"r²SCAN_wavenumber_cm⁻¹": 1074, "degeneracy": 1, "lies": "33% above the host's phonon bands", "motion": "It mainly stretches O#2–C#1.", "shares_of_its_kinetic_energy": {"C#1": 0.61, "O#2": 0.34, "O#3": 0.03}, "moves_for_a_longest_of_1": {"C#1": "0.18 -0.46 -0.87", "O#2": "-0.06 0.21 0.61", "O#3": "-0.05 0.19 0.00"}, "changes_of_bonds_with_those_moves": {"C#1–O#2": 1.56, "C#1–O#3": 0.1, "C#1–Zr#4": -0.45, "C#1–Zr#5": -0.47, "C#1–Y#6": 0.14}, "isotopes_in_r²SCAN": [{"change": "¹³C in place of ¹²C at C#1", "wavenumber_cm⁻¹": 1048, "shift_cm⁻¹": -25.6}, {"change": "¹⁸O in place of ¹⁶O at O#2", "wavenumber_cm⁻¹": 1053, "shift_cm⁻¹": -20.3}], "by_method_cm⁻¹": {"r²SCAN": 1074, "HSE06": 1125, "PBEsol": 1075, "RPBE": 1050}, "methods'_range_as_%_of_their_mean": 6.9}, {"r²SCAN_wavenumber_cm⁻¹": 922, "degeneracy": 1, "lies": "14% above the host's phonon bands", "motion": "It mainly stretches O#3–C#1.", "shares_of_its_kinetic_energy": {"C#1": 0.63, "O#3": 0.3, "O#2": 0.02}, "moves_for_a_longest_of_1": {"C#1": "0.19 -0.82 0.54", "O#2": "-0.06 0.08 -0.12", "O#3": "-0.19 0.53 -0.19"}, "changes_of_bonds_with_those_moves": {"C#1–O#2": -0.53, "C#1–O#3": 1.57, "C#1–Zr#4": 0.31, "C#1–Zr#5": -0.44, "C#1–Y#6": -0.95}, "isotopes_in_r²SCAN": [{"change": "¹³C in place of ¹²C at C#1", "wavenumber_cm⁻¹": 900, "shift_cm⁻¹": -22.5}, {"change": "¹⁸O in place of ¹⁶O at O#3", "wavenumber_cm⁻¹": 907, "shift_cm⁻¹": -15.4}], "by_method_cm⁻¹": {"r²SCAN": 922, "HSE06": 978, "PBEsol": 934, "RPBE": 916}, "methods'_range_as_%_of_their_mean": 6.6}], "light_atoms_in_r²SCAN": [{"atom": "C#1", "neighbours_Å": {"O#2": 1.367, "O#3": 1.413, "Zr#4": 2.308, "Zr#5": 2.557, "Y#6": 2.68}, "principal_axes": [{"axis": "-0.22 0.36 0.91", "force_constant_eV/Å²": 34.2, "own_wavenumber_cm⁻¹": 880, "quartiles_cm⁻¹": [470, 1070, 1070]}, {"axis": "-0.25 0.88 -0.41", "force_constant_eV/Å²": 26.0, "own_wavenumber_cm⁻¹": 768, "quartiles_cm⁻¹": [360, 920, 920]}, {"axis": "0.94 0.32 0.10", "force_constant_eV/Å²": 9.02, "own_wavenumber_cm⁻¹": 452, "quartiles_cm⁻¹": [360, 470, 500]}]}], "bonds_by_method_Å": {"mean from C#1 to O#2 and O#3": {"r²SCAN": 1.39, "HSE06": 1.379, "PBEsol": 1.385, "RPBE": 1.396}}, "host_crystal": {"primitive_cell_Å": ["5.1534 0.0000 -0.0098", "0.0000 5.2249 0.0000", "-0.8617 0.0000 5.2606"], "supercell_matrices": {"72 sites": [[-1, 1, 1], [-1, -1, 1], [1, 0, 2]]}}, "run_times": ["r²SCAN relaxation, force constants and local modes, in VASP, in the small cell (72 atoms): 6,236 s on 16 vCPUs (AMD EPYC).", "HSE06 relaxation and displacements, in VASP, in the small cell (72 atoms): 7,197 s on 32 vCPUs (AMD EPYC).", "PBEsol relaxation and displacements, in VASP, in the small cell (72 atoms): 1,045 s on 16 vCPUs (Intel Xeon).", "RPBE relaxation and displacements, in VASP, in the small cell (72 atoms): 1,846 s on 16 vCPUs (AMD EPYC).", "r²SCAN single point at another spin, in VASP, in the small cell (72 atoms): 279 s on 16 vCPUs (AMD EPYC)."]}